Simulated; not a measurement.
{"formula": "Fr2Cu3ZrF12", "space_group": "R-3m", "property": "band gap", "method": {"name": "HSE06, without phonons or spin–orbit coupling, but for the values that name the coupling", "program": "dft", "known_error": "In our tests on 44 magnetic insulators of 3d metals, HSE06 missed the measured gap, mostly an edge of absorption, by 0.7 eV on average, and was usually too wide."}, "notes": ["Excitations within a partly filled d shell can absorb light far below this gap.", "That is with the moments along c, and is only an estimate, since a magnet's band edges may be other states in the two methods.", "Coordinates of k are in the reciprocal axes of the conventional cell.", "The remaining notes are on the crystal's structure and ground state.", "Nearly all the compounds of Fr from which the hull is built are copies of like elements' compounds, so a missing competing phase is likelier than usual.", "r²SCAN can choose the wrong magnetic order, or give one to a crystal that really has none."], "caution": "The crystal's structure or ground state is in some doubt; see the notes after the results.", "values": {"band_gap_eV": 4.7, "gap_type": "direct", "valence_top_at": "zone-boundary point k = (0, 0, 1.5)", "conduction_bottom_at": "zone-boundary point k = (0, 0, 1.5)", "least_direct_gap_eV": 4.7, "band_gap_with_spin_orbit_eV": 4.69, "sizes_of_the_largest_moments_within_atomic_spheres_μB": {"Cu": 0.82}}, "structure": {"cell": {"a": 7.168, "c": 20.648}, "sites": [["Fr", "6c", 0, 0, 0.3942], ["Cu", "9d", 0.5, 0, 0.5], ["Zr", "3a", 0, 0, 0], ["F", "18h", 0.129, 0.871, 0.179], ["F", "18h", 0.1349, 0.8651, 0.9456]], "relaxed_in": "r²SCAN", "starting_structure": "a guess, made by putting other elements into another crystal's structure, with its cell estimated from like compounds, by learned potentials and a fit to DFT's volumes"}, "ground_state": {"method": "r²SCAN", "program": "dft", "energy_above_hull_meV_per_atom": 0, "band_gap_eV": 1.26, "band_gap_with_spin_orbit_eV": 1.25, "magnetic_order": "ferrimagnetic", "kind_of_order_is_decided_in_this_method": false}, "notes_on_the_results": {"notes": ["Both edges belong to the minority spin.", "The gap with spin–orbit coupling is HSE06's, less the 0.01 eV that the coupling takes from the gap in r²SCAN on this structure.", "The remaining notes are on the crystal's structure and ground state.", "The magnetic order is undecided, since the lowest states are too close to rank with confidence.", "The gap depends on the order: in r²SCAN and on the same k-points, another state, with opposed spins and no net moment, has a gap that is 0.18 eV wider.", "A non-collinear magnetic order, of which none was calculated, is likely to be lower.", "In its magnetic order, a distortion shifts atoms by up to 0.02 Å, which is averaged out in the structure that is given."]}, "run_times": {"this_property": ["HSE06 single point with band energies (18 atoms, 3×3×3 k-mesh, bands at 6 k-points, spin-polarised): 85 s on 32 vCPUs (Intel Xeon)."]}}